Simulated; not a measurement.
{"material": "Fm-3m MgSe(100) on P-3m1 SnSe₂(0001)", "family": "junctions of semiconductors and insulators", "design": {"substrate": "SnSe2", "film": "MgSe", "fit": 1}, "method": "One abrupt interface between two stoichiometric slabs in vacuum, at 0 K, with the film strained to the substrate. Indices are on the axes of each space group's standard setting. Each crystal was relaxed beforehand in r²SCAN+rVV10 in VASP. The learned potential PET-MAD ranked its faces and endings, and with D3 chose the arrangement, and but for magnetic metals and some other magnets set the film's thinning and inner displacements and each slab's far face, which DFT holds as they are. r²SCAN+rVV10 in our DFT code (PAW, 480 eV, dipole correction) relaxed up to 6 Å on each side of the interface, and the same atoms of each slab alone, for up to three pairs of endings. The values are those of the pair with the highest work of separation less the cost of its two cuts, which is the potential's less what the bare slabs gain in DFT. Band edges are those of the unstrained bulk crystals in HSE06, plus any spin–orbit shift from r²SCAN in VASP, lined up by the atoms' potentials in each slab's middle, and followed to the interface along any field there.", "check_against_measurements": {"summary": "The valence offsets were compared with published measurements on 103 pairs, whatever face was measured, and the conduction offsets on 40, many of them derived from measured gaps. They were 0.91 and 0.93 eV off (root mean square). Half of the valence offsets were within 0.38 eV, but 19 missed by over 1 eV, and the worst by 3.9 eV. Sorted afterwards, those with a face that is said to be made neutral by a partly filled plane, or with a warning of a field, did no better than predicting no change, and those with a gap of over 6 eV were about 1.2 eV off. The work and the dipole are unchecked. About a fifth of the library was added after this comparison: most of its magnets, ordered alloys and semimetals, every crystal of over 24 atoms, and those with Pr, Nd or a noble gas.", "properties": {"valence offset": {"bar": "missed, with a mean error in a change of 0.92 eV, against a bar of 0.35 and 1.76 for predicting no change", "least_change_taken_as_resolved": "0.95 eV"}, "conduction offset": {"bar": "missed, with a mean error in a change of 0.70 eV, against a bar of 0.35 and 1.42 for predicting no change", "least_change_taken_as_resolved": "0.95 eV"}}}, "known_limit": "Our DFT code often warns that a k-mesh, which is shifted off Γ, lacks the crystal's symmetry. For 107 bulk crystals with that warning, the HSE06 gaps were within 0.1 eV of VASP's. Its effect on the slabs is untested.", "warnings": ["Nothing tests how far the two crystals would react in time, or whether this interface could be grown. Other faces, endings or oxygen contents can give very different values."], "substrate": {"formula": "SnSe2", "space_group": "P-3m1", "lattice_lengths_A": [3.835, 3.835, 6.22], "face": "(0001)", "cells_in_the_ending": 1, "outer_planes_before_relaxing": "Se, Sn at 1.6 Å", "on_the_relaxed_bare_face": "each element's outermost atom lies at a depth of 0.0 Å for Se and 1.6 Å for Sn", "hse06_gap_eV": 1.27, "r2scan_rvv10_gap_without_spin_orbit_coupling_eV": 0.89, "spin_orbit_coupling_included": true, "bare_ionisation_energy_eV": 6.46, "bare_electron_affinity_eV": 5.19}, "film": {"formula": "MgSe", "space_group": "Fm-3m", "lattice_lengths_A": [5.451, 5.451, 5.451], "face": "(100)", "cells_in_the_ending": 1, "outer_planes_before_relaxing": "MgSe, MgSe at 2.7 Å", "on_the_relaxed_bare_face": "each element's outermost atom lies at a depth of 0.0 Å for Se and 0.2 Å for Mg", "note": "The lattice lengths are the unstrained crystal's, and the bare levels the strained film's.", "hse06_gap_eV": 2.54, "r2scan_rvv10_gap_without_spin_orbit_coupling_eV": 2.47, "spin_orbit_coupling_included": true, "bare_ionisation_energy_eV": 5.49, "bare_electron_affinity_eV": 2.95}, "fit": "5 cells of MgSe(100) on 6 of SnSe₂(0001), with [011] along [11-20], in 76.4 Å² and 142 atoms; the film is strained by +3.4% and −0.5% in the plane and −0.6% along its normal", "values": {"valence_offset_eV": 0.82, "conduction_offset_eV": 2.08, "work_of_separation_J_per_m2": 0.27, "shortest_distance_across_A": 3.27, "interface_dipole_eV": -0.15, "alignment": "staggered (type II), with the lower conduction edge in SnSe₂ and the higher valence edge in MgSe"}, "standard_errors": {}, "definitions": {"valence_offset_eV": "The film's valence edge less the substrate's.", "conduction_offset_eV": "The film's conduction edge less the substrate's.", "work_of_separation_J_per_m2": "The energy to part the interface into two relaxed slabs, with the film still strained.", "shortest_distance_across_A": "The shortest distance between an atom of the substrate and one of the film.", "interface_dipole_eV": "How far joining raises the film's levels against the substrate's, from where a common vacuum level puts them."}, "search": ["the learned potential PET-MAD, with D3's dispersion, relaxed 32 placings, and has a work of separation of 0.34 J/m² for this one", "SnSe₂ ends, before relaxing and in one cell of its face, in Se, Sn at 1.6 Å", "MgSe ends, before relaxing and in one cell of its face, in MgSe, MgSe at 2.7 Å"], "other_endings": [], "bonding": "shortest distance across 3.27 Å (Mg–Se, the film's atom first); contacts within 1.17 times their covalent radii and 0.7 Å of both atoms' shortest: none", "structure": {"cell_A": [[3.834, 0.0, 0.0], [0.0, 19.925, 0.0], [0.0, 0.0, 56.0]], "symbols": "Se Sn Se Se Sn Se Se Sn Se Se Sn Se Se Sn Se Se Sn Se Se Sn Se Se Sn Se Se Sn Se Se Sn Se Se Sn Se Se Sn Se Se Sn Se Se Sn Se Se Sn Se Se Sn Se Se Sn Se Se Sn Se Se Sn Se Se Sn Se Se Sn Se Se Sn Se Se Sn Se Se Sn Se Mg Se Mg Se Mg Se Mg Se Mg Se Mg Se Mg Se Mg Se Mg Se Mg Se Mg Se Mg Se Mg Se Mg Se Mg Se Mg Se Mg Se Mg Se Mg Se Mg Se Mg Se Mg Se Mg Se Mg Se Mg Se Mg Se Mg Se Mg Se Mg Se Mg Se Mg Se Mg Se Mg Se Mg Se Mg Se", "substrate_atoms": 72, "positions_from_the_learned_potential_A": [[1.92, 1.11, 7.35], [0.01, 0.0, 8.92], [0.0, 2.22, 10.49], [1.92, 1.11, 13.52], [0.0, 0.0, 15.1], [3.83, 2.21, 16.68], [1.92, 1.11, 19.74], [0.0, 0.0, 21.32], [3.83, 2.21, 22.9], [1.89, 1.15, 25.77], [3.83, 19.91, 27.28], [3.8, 2.08, 28.98], [0.01, 4.43, 7.35], [1.93, 3.32, 8.92], [1.92, 5.54, 10.49], [0.0, 4.43, 13.52], [1.92, 3.32, 15.1], [1.92, 5.53, 16.68], [0.0, 4.43, 19.74], [1.92, 3.32, 21.32], [1.92, 5.53, 22.9], [0.02, 4.51, 26.02], [1.93, 3.26, 27.46], [1.97, 5.34, 29.26], [1.92, 7.75, 7.35], [0.01, 6.64, 8.92], [0.0, 8.86, 10.49], [1.92, 7.75, 13.52], [0.0, 6.64, 15.1], [0.0, 8.86, 16.68], [1.92, 7.75, 19.74], [0.0, 6.64, 21.32], [0.0, 8.86, 22.9], [1.86, 7.75, 26.25], [3.8, 6.59, 27.76], [3.71, 8.81, 29.4], [0.01, 11.07, 7.35], [1.93, 9.97, 8.92], [1.92, 12.18, 10.49], [0.0, 11.07, 13.52], [1.92, 9.96, 15.1], [1.92, 12.18, 16.68], [0.0, 11.07, 19.74], [1.92, 9.96, 21.32], [1.92, 12.18, 22.9], [0.03, 11.01, 26.21], [1.92, 9.98, 27.81], [2.0, 12.3, 29.27], [1.92, 14.4, 7.35], [0.01, 13.29, 8.92], [0.0, 15.5, 10.49], [1.92, 14.39, 13.52], [0.0, 13.28, 15.1], [3.83, 15.5, 16.68], [1.92, 14.39, 19.74], [0.0, 13.28, 21.32], [3.83, 15.5, 22.9], [1.89, 14.3, 25.95], [3.83, 13.34, 27.6], [3.78, 15.64, 29.0], [0.01, 17.72, 7.35], [1.93, 16.61, 8.92], [1.92, 18.82, 10.49], [3.83, 17.71, 13.52], [1.92, 16.6, 15.1], [1.92, 18.82, 16.68], [3.83, 17.71, 19.74], [1.92, 16.6, 21.32], [1.92, 18.82, 22.9], [0.01, 17.69, 25.74], [1.91, 16.63, 27.33], [1.93, 18.84, 28.87], [2.75, 4.83, 48.44], [0.83, 6.81, 48.65], [0.83, 6.82, 45.93], [2.75, 4.82, 45.83], [2.75, 4.83, 43.16], [0.83, 6.82, 43.16], [0.83, 6.82, 40.45], [2.75, 4.83, 40.45], [2.75, 4.83, 37.75], [0.83, 6.82, 37.75], [0.83, 6.83, 35.0], [2.76, 4.83, 35.06], [2.78, 8.81, 32.38], [0.82, 6.82, 32.35], [2.75, 0.84, 48.44], [0.83, 2.83, 48.65], [0.83, 2.84, 45.93], [2.75, 0.84, 45.83], [2.75, 0.84, 43.16], [0.83, 2.84, 43.16], [0.83, 2.84, 40.45], [2.75, 0.84, 40.45], [2.75, 0.84, 37.75], [0.83, 2.84, 37.75], [0.84, 2.86, 34.99], [2.74, 0.84, 35.08], [2.72, 4.85, 32.38], [0.86, 2.84, 32.33], [2.75, 16.78, 48.44], [0.83, 18.77, 48.65], [0.83, 18.78, 45.93], [2.75, 16.78, 45.83], [2.75, 16.78, 43.16], [0.83, 18.77, 43.16], [0.83, 18.77, 40.45], [2.75, 16.78, 40.45], [2.75, 16.78, 37.75], [0.83, 18.77, 37.75], [0.82, 18.77, 34.98], [2.74, 16.77, 35.08], [2.75, 0.85, 32.44], [0.78, 18.77, 32.3], [2.75, 12.8, 48.44], [0.83, 14.78, 48.65], [0.83, 14.79, 45.93], [2.75, 12.79, 45.83], [2.75, 12.8, 43.16], [0.83, 14.79, 43.16], [0.83, 14.79, 40.45], [2.75, 12.8, 40.45], [2.75, 12.8, 37.75], [0.83, 14.79, 37.75], [0.84, 14.77, 34.99], [2.76, 12.79, 35.06], [2.75, 16.76, 32.44], [0.85, 14.78, 32.32], [2.75, 8.81, 48.44], [0.83, 10.8, 48.65], [0.83, 10.81, 45.93], [2.75, 8.81, 45.83], [2.75, 8.81, 43.16], [0.83, 10.8, 43.16], [0.83, 10.8, 40.45], [2.75, 8.81, 40.45], [2.75, 8.81, 37.75], [0.83, 10.8, 37.75], [0.83, 10.8, 35.0], [2.74, 8.81, 35.07], [2.71, 12.77, 32.36], [0.82, 10.79, 32.34]], "relaxed_positions_A": [[1.92, 1.11, 7.35], [0.01, 0.0, 8.92], [0.0, 2.22, 10.49], [1.92, 1.11, 13.52], [0.0, 0.0, 15.1], [3.83, 2.21, 16.68], [1.92, 1.11, 19.74], [0.0, 0.0, 21.32], [3.83, 2.21, 22.9], [1.89, 1.16, 25.76], [3.82, 19.92, 27.29], [3.8, 2.1, 28.98], [0.01, 4.43, 7.35], [1.93, 3.32, 8.92], [1.92, 5.54, 10.49], [0.0, 4.43, 13.52], [1.92, 3.32, 15.1], [1.92, 5.53, 16.68], [0.0, 4.43, 19.74], [1.92, 3.32, 21.32], [1.92, 5.53, 22.9], [0.01, 4.5, 25.99], [1.91, 3.28, 27.47], [1.94, 5.38, 29.23], [1.92, 7.75, 7.35], [0.01, 6.64, 8.92], [0.0, 8.86, 10.49], [1.92, 7.75, 13.52], [0.0, 6.64, 15.1], [0.0, 8.86, 16.68], [1.92, 7.75, 19.74], [0.0, 6.64, 21.32], [0.0, 8.86, 22.9], [1.87, 7.75, 26.2], [3.81, 6.61, 27.73], [3.75, 8.82, 29.36], [0.01, 11.07, 7.35], [1.93, 9.97, 8.92], [1.92, 12.18, 10.49], [0.0, 11.07, 13.52], [1.92, 9.96, 15.1], [1.92, 12.18, 16.68], [0.0, 11.07, 19.74], [1.92, 9.96, 21.32], [1.92, 12.18, 22.9], [0.02, 11.01, 26.17], [1.91, 9.97, 27.78], [1.97, 12.29, 29.25], [1.92, 14.4, 7.35], [0.01, 13.29, 8.92], [0.0, 15.5, 10.49], [1.92, 14.39, 13.52], [0.0, 13.28, 15.1], [3.83, 15.5, 16.68], [1.92, 14.39, 19.74], [0.0, 13.28, 21.32], [3.83, 15.5, 22.9], [1.89, 14.3, 25.94], [3.82, 13.32, 27.6], [3.78, 15.64, 28.99], [0.01, 17.72, 7.35], [1.93, 16.61, 8.92], [1.92, 18.82, 10.49], [3.83, 17.71, 13.52], [1.92, 16.6, 15.1], [1.92, 18.82, 16.68], [3.83, 17.71, 19.74], [1.92, 16.6, 21.32], [1.92, 18.82, 22.9], [0.0, 17.68, 25.73], [1.9, 16.62, 27.34], [1.93, 18.84, 28.87], [2.75, 4.82, 48.5], [0.84, 6.81, 48.7], [0.84, 6.82, 45.98], [2.75, 4.82, 45.88], [2.75, 4.82, 43.21], [0.84, 6.82, 43.21], [0.84, 6.82, 40.51], [2.75, 4.82, 40.51], [2.75, 4.82, 37.8], [0.84, 6.82, 37.8], [0.84, 6.82, 35.05], [2.76, 4.83, 35.11], [2.77, 8.81, 32.47], [0.83, 6.83, 32.33], [2.75, 0.84, 48.5], [0.84, 2.83, 48.7], [0.84, 2.83, 45.98], [2.75, 0.84, 45.88], [2.75, 0.84, 43.21], [0.84, 2.83, 43.21], [0.84, 2.83, 40.51], [2.75, 0.84, 40.51], [2.75, 0.84, 37.8], [0.84, 2.83, 37.8], [0.84, 2.85, 35.04], [2.75, 0.84, 35.11], [2.75, 4.84, 32.48], [0.87, 2.84, 32.33], [2.75, 16.78, 48.5], [0.84, 18.77, 48.7], [0.84, 18.77, 45.98], [2.75, 16.78, 45.88], [2.75, 16.78, 43.21], [0.84, 18.77, 43.21], [0.84, 18.77, 40.51], [2.75, 16.78, 40.51], [2.75, 16.78, 37.8], [0.84, 18.77, 37.8], [0.82, 18.77, 35.03], [2.75, 16.78, 35.11], [2.75, 0.85, 32.51], [0.79, 18.77, 32.31], [2.75, 12.79, 48.5], [0.84, 14.78, 48.7], [0.84, 14.79, 45.98], [2.75, 12.79, 45.88], [2.75, 12.79, 43.21], [0.84, 14.79, 43.21], [0.84, 14.79, 40.51], [2.75, 12.79, 40.51], [2.75, 12.79, 37.8], [0.84, 14.79, 37.8], [0.84, 14.77, 35.04], [2.76, 12.79, 35.1], [2.75, 16.77, 32.5], [0.87, 14.77, 32.32], [2.75, 8.81, 48.5], [0.84, 10.8, 48.7], [0.84, 10.8, 45.98], [2.75, 8.81, 45.88], [2.75, 8.81, 43.21], [0.84, 10.8, 43.21], [0.84, 10.8, 40.51], [2.75, 8.81, 40.51], [2.75, 8.81, 37.8], [0.84, 10.8, 37.8], [0.84, 10.8, 35.05], [2.75, 8.81, 35.11], [2.74, 12.78, 32.47], [0.83, 10.8, 32.33]], "largest_force_eV_per_A": 0.014}, "run_times": ["structure search with the learned potential PET-MAD and D3 (142 atoms): 188 s on 16 vCPUs (AMD EPYC).", "r²SCAN+rVV10 potentials and edges of a bulk crystal in our DFT code, 2 runs (2 to 3 atoms): 5 s each on 16 vCPUs (AMD EPYC, Intel Xeon).", "HSE06 band edges of a bulk crystal in our DFT code, 2 runs (2 to 3 atoms): 6 s each on 16 vCPUs (AMD EPYC).", "r²SCAN+rVV10 relaxation of a slab in our DFT code, 3 runs (70 to 142 atoms): 46 to 396 s each on 16 vCPUs (AMD EPYC, Intel Xeon).", "r²SCAN+rVV10 single point of a slab in our DFT code, 3 runs (70 to 142 atoms): 24 to 188 s each on 16 vCPUs (AMD EPYC)."]}